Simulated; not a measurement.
{"property": "local vibrational modes of a defect", "host": "4H-SiC", "formula": "SiC", "defect": "Si on a site of C paired with Si on a site of C", "symbol": "Si_C–Si_C", "charge": "+1", "space_group_of_the_host": "P6_3mc", "series": ["Local modes of Si on a site of C paired with another defect, in 4H-SiC", "Local modes of Si_C–Si_C in 4H-SiC, by charge", "Local modes of Si_C–Si_C(+1) across hosts"], "method": "Every value is calculated by DFT, and not measured, in the plane-wave PAW program VASP 6.6.1, and is in the meta-GGA r²SCAN unless it's under another method's name. The cell has 96 sites, on the lattice of r²SCAN in our DFT code, with one mean-value k-point, a cutoff of 500 eV and the PAW files C_GW_new and Si. Its charge has a uniform background, and its forces no correction for that. Each run began with a rough one in PBEsol, from neutral atoms, whose mismatch in charge can set off a BRMIX warning there. The form and spin that it starts from were the lowest at this charge in HSE06, in a search of many sites, shapes and spins in our DFT code, on an earlier build, in which this charge is stable for some Fermi levels. That leaves out states whose carrier spreads into the host's bands. Such a search misses a lower form in about 4% of cases. r²SCAN relaxed that start, and moved the light atom (Si#1) by ±0.02 Å along three axes. The other force constants began as the perfect supercell's in r²SCAN, with guessed springs for new bonds. Those that a local mode needs were then calculated, by further moves along it, until at least 95% of it lay along calculated moves. That analysis is by our own code. To compare methods, the screened hybrid HSE06 and the GGAs PBEsol and RPBE were each set to relax the defect in that cell, and to move it there along the highest of those modes, up to three (only the highest of a degenerate set), allowing for a small change in their shape. All keep that one lattice. Each method's own would change its values. There is no dispersion term, spin–orbit coupling, temperature or zero-point expansion of the lattice.", "lab_check": "For modes of heavier atoms, r²SCAN passed a check against 45 measured lines in semiconductors, with none in an oxide. It found no mode for one. Its harmonic values of the rest were 2.0% off on average and 9% at worst, and its changes between defects in one host were 8% off, with the right sign in 269 of the 270 that were over 3%. HSE06 was about 2% off, and PBEsol and RPBE 3 to 4% too low. Over both H and heavier atoms, 45 isotope shifts were 4.6% off. Most of the measured lines were read in abstracts, reviews and tables, and no mode in a gap of the host's bands was among them.", "known_error": "In 95 defects in oxides, nitrides and other crystals with wide gaps, a cell of about twice this size changed local modes by 0.5% on average and 2.6% at most, but for one that relaxed otherwise. A 2×2×2 k-mesh changed those of about 120 defects by 0.2% on average and 3% at most. Harder PAW files at 950 eV changed 115 defects' modes by 0.5% on average and 7% at most. Moving every atom changed three defects' by at most 0.2%. A mode near a band's edge can count as local in one cell and not in another, and one can be missed if it's weakly localised, above all in a gap, or if it lies mostly on a displaced neighbour. Under 1,000 cm⁻¹ HSE06's values, which come from its forces, are now and then rough. ", "definitions": "A local mode here lies outside the perfect crystal's phonon bands (over 1% above their top, or in a gap and 2.5% clear of them), and has at least 30% of its kinetic energy on the light atoms and their neighbours. The defect's other atoms may have modes of their own, which are given apart, and only where they were calculated and lie over 2% above the bands. The point group is that of the atoms within about 3 Å of the defect, to 0.05 Å. Modes that it makes degenerate are given as one, at their mean, since the cell's shape and its k-points can split them, and can lower the point group too. Wavenumbers are harmonic unless they're called anharmonic, and are for each element's commonest isotope. Whether a mode shows in infrared absorption or Raman scattering isn't calculated. A light atom's force constants and own wavenumbers are with every other atom held, along its three principal axes, and aren't lines of a spectrum. Its quartiles are those of the wavenumbers among which its kinetic energy along that axis is shared once all atoms move. Inside the host's bands these are rough, since they rest mostly on the perfect crystal's force constants, and are no sharp lines. A small v is a vacancy.", "structure_in_r²SCAN": {"shape": "One Si lies on a 4-fold site of C, with 4 Si at 2.16 to 2.22 Å. One Si lies on a 4-fold site of C, with 4 Si at 2.16 to 2.22 Å. Those two atoms are 2.83 Å apart.", "point_group": "Cs", "atoms_Å": {"Si#1": "0.000 0.000 0.000", "Si#2": "1.856 -0.549 0.954", "Si#3": "-1.806 -0.916 0.754", "Si#4": "-0.024 0.119 -2.167", "Si#5": "-0.008 2.092 0.742", "Si#6": "1.416 -2.445 0.002", "Si#7": "-0.289 -3.535 0.750", "Si#8": "1.502 -2.521 -2.164"}, "largest_force_left_eV/Å": 0.003}, "electrons_in_r²SCAN": {"net_spin_μB": 1, "moments_in_the_atoms'_spheres_μB": {"Si#1": 0.08, "Si#2": 0.07, "Si#5": 0.05, "Si#6": 0.08}, "least_gap_within_one_spin_at_the_k_point_eV": 1.1, "energies_of_other_net_spins_above_it_unrelaxed_eV": {"3 μB": 2.64}}, "top_of_the_host's_phonon_bands_in_r²SCAN": "956 cm⁻¹, from the force constants of a perfect cell of 160 sites. Those lack the long-range field of the longest longitudinal optical waves, which may lie higher, or in a gap. Without that field a gap among the optical bands can also close, and a mode in it then isn't listed.", "local_modes": [{"r²SCAN_wavenumber_cm⁻¹": 678, "degeneracy": 1, "lies": "in the gap between the host's phonon bands, from 627 to 740 cm⁻¹", "shares_of_its_kinetic_energy": {"Si#6": 0.23, "Si#1": 0.23, "Si#2": 0.16, "Si#7": 0.11, "Si#3": 0.05, "Si#4": 0.04}, "moves_for_a_longest_of_1": {"Si#1": "-0.82 -0.14 -0.53", "Si#2": "0.61 0.32 0.47", "Si#3": "0.37 0.23 -0.13", "Si#4": "0.02 0.00 0.42", "Si#5": "0.02 0.18 0.07", "Si#6": "-0.68 -0.71 -0.18", "Si#7": "0.57 0.33 -0.23", "Si#8": "0.03 0.01 0.14"}, "changes_of_bonds_with_those_moves": {"Si#1–Si#2": 1.55, "Si#1–Si#3": -1.01, "Si#1–Si#4": -0.95, "Si#1–Si#5": 0.5}, "direction_of_Si#1's_move": "58° from the c axis", "isotopes_in_r²SCAN": [{"change": "³⁰Si in place of ²⁸Si at Si#1", "wavenumber_cm⁻¹": 674, "shift_cm⁻¹": -3.8}], "by_method_cm⁻¹": {"r²SCAN": 678, "HSE06": 677, "PBEsol": 658, "RPBE": 665}, "methods'_range_as_%_of_their_mean": 3.0}, {"r²SCAN_wavenumber_cm⁻¹": 667, "degeneracy": 1, "lies": "in the gap between the host's phonon bands, from 627 to 740 cm⁻¹", "shares_of_its_kinetic_energy": {"Si#1": 0.31, "Si#3": 0.2, "Si#6": 0.12, "Si#4": 0.1, "Si#8": 0.07, "Si#7": 0.05}, "moves_for_a_longest_of_1": {"Si#1": "0.63 0.32 -0.71", "Si#2": "-0.07 -0.06 -0.05", "Si#3": "-0.67 -0.33 0.32", "Si#4": "-0.01 -0.04 0.58", "Si#6": "-0.26 -0.11 0.56", "Si#7": "0.30 0.20 -0.19", "Si#8": "0.02 -0.03 -0.46"}, "changes_of_bonds_with_those_moves": {"Si#1–Si#2": -0.22, "Si#1–Si#3": 1.72, "Si#1–Si#4": -1.29}, "direction_of_Si#1's_move": "45° from the c axis", "isotopes_in_r²SCAN": [{"change": "³⁰Si in place of ²⁸Si at Si#1", "wavenumber_cm⁻¹": 658, "shift_cm⁻¹": -8.5}], "by_method_cm⁻¹": {"r²SCAN": 667, "HSE06": 666, "PBEsol": 643, "RPBE": 651}, "methods'_range_as_%_of_their_mean": 3.7}, {"r²SCAN_wavenumber_cm⁻¹": 652, "degeneracy": 1, "lies": "in the gap between the host's phonon bands, from 627 to 740 cm⁻¹", "shares_of_its_kinetic_energy": {"Si#6": 0.24, "Si#1": 0.18, "Si#8": 0.1, "Si#7": 0.07, "Si#4": 0.07, "Si#2": 0.06, "Si#3": 0.06}, "moves_for_a_longest_of_1": {"Si#1": "-0.68 -0.20 -0.49", "Si#2": "0.27 -0.41 0.00", "Si#3": "0.38 0.28 -0.13", "Si#4": "0.08 0.00 0.51", "Si#5": "-0.02 0.12 0.08", "Si#6": "0.64 0.46 0.61", "Si#7": "-0.42 -0.32 0.15", "Si#8": "-0.03 -0.04 -0.64"}, "changes_of_bonds_with_those_moves": {"Si#1–Si#2": 1.09, "Si#1–Si#3": -0.96, "Si#1–Si#4": -1.0, "Si#1–Si#5": 0.49}, "isotopes_in_r²SCAN": [{"change": "³⁰Si in place of ²⁸Si at Si#1", "wavenumber_cm⁻¹": 648, "shift_cm⁻¹": -4.5}, {"change": "³⁰Si in place of ²⁸Si at Si#6", "wavenumber_cm⁻¹": 646, "shift_cm⁻¹": -5.9}], "by_method_cm⁻¹": {"r²SCAN": 652, "HSE06": 650, "PBEsol": 629, "RPBE": 637}, "methods'_range_as_%_of_their_mean": 3.6}], "light_atoms_in_r²SCAN": [{"atom": "Si#1", "neighbours_Å": {"Si#2": 2.158, "Si#3": 2.16, "Si#4": 2.171, "Si#5": 2.22}, "principal_axes": [{"axis": "0.74 0.15 0.65", "force_constant_eV/Å²": 28.1, "own_wavenumber_cm⁻¹": 523, "quartiles_cm⁻¹": [210, 610, 670]}, {"axis": "-0.59 -0.31 0.74", "force_constant_eV/Å²": 27.0, "own_wavenumber_cm⁻¹": 512, "quartiles_cm⁻¹": [230, 520, 670]}, {"axis": "-0.32 0.94 0.14", "force_constant_eV/Å²": 16.3, "own_wavenumber_cm⁻¹": 397, "quartiles_cm⁻¹": [210, 300, 550]}]}], "bonds_by_method_Å": {"mean from Si#1 to Si#2, Si#3, Si#4 and Si#5": {"r²SCAN": 2.177, "HSE06": 2.182, "PBEsol": 2.188, "RPBE": 2.185}}, "host_crystal": {"primitive_cell_Å": ["3.0779 0.0000 0.0000", "-1.5390 2.6655 0.0000", "0.0000 0.0000 10.0772"], "supercell_matrices": {"96 sites": [[4, 2, 0], [-2, 2, 0], [1, 2, 1]]}}, "run_times": ["r²SCAN relaxation, force constants and local modes, in VASP, in the small cell (96 atoms): 2,286 s on 16 vCPUs (AMD EPYC).", "HSE06 relaxation and displacements, in VASP, in the small cell (96 atoms): 4,015 s on 32 vCPUs (Intel Xeon).", "PBEsol relaxation and displacements, in VASP, in the small cell (96 atoms): 803 s on 16 vCPUs (Intel Xeon).", "RPBE relaxation and displacements, in VASP, in the small cell (96 atoms): 742 s on 16 vCPUs (AMD EPYC).", "r²SCAN single point at another spin, in VASP, in the small cell (96 atoms): 96 s on 16 vCPUs (AMD EPYC)."]}